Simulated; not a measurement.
{"material": "P-4m2 InGaP₂(100) [zincblende (110)] on P2₁/m TiS₃(001)", "family": "junctions of semiconductors and insulators", "design": {"substrate": "TiS3", "film": "InGaP2", "fit": 1}, "method": "One abrupt interface between two stoichiometric slabs in vacuum, at 0 K, with the film strained to the substrate. Indices are on the axes of each space group's standard setting. Each crystal was relaxed beforehand in r²SCAN+rVV10 in VASP. The learned potential PET-MAD ranked its faces and endings, and with D3 chose the arrangement, and but for magnetic metals and some other magnets set the film's thinning and inner displacements and each slab's far face, which DFT holds as they are. r²SCAN+rVV10 in our DFT code (PAW, 480 eV, dipole correction) relaxed up to 6 Å on each side of the interface, and the same atoms of each slab alone, for up to three pairs of endings. The values are those of the pair with the highest work of separation less the cost of its two cuts, which is the potential's less what the bare slabs gain in DFT. Band edges are those of the unstrained bulk crystals in HSE06, plus any spin–orbit shift from r²SCAN in VASP, lined up by the atoms' potentials in each slab's middle, and followed to the interface along any field there.", "check_against_measurements": {"summary": "The valence offsets were compared with published measurements on 103 pairs, whatever face was measured, and the conduction offsets on 40, many of them derived from measured gaps. They were 0.91 and 0.93 eV off (root mean square). Half of the valence offsets were within 0.38 eV, but 19 missed by over 1 eV, and the worst by 3.9 eV. Sorted afterwards, those with a face that is said to be made neutral by a partly filled plane, or with a warning of a field, did no better than predicting no change, and those with a gap of over 6 eV were about 1.2 eV off. The work and the dipole are unchecked. About a fifth of the library was added after this comparison: most of its magnets, ordered alloys and semimetals, every crystal of over 24 atoms, and those with Pr, Nd or a noble gas.", "properties": {"valence offset": {"bar": "missed, with a mean error in a change of 0.92 eV, against a bar of 0.35 and 1.76 for predicting no change", "least_change_taken_as_resolved": "0.95 eV"}, "conduction offset": {"bar": "missed, with a mean error in a change of 0.70 eV, against a bar of 0.35 and 1.42 for predicting no change", "least_change_taken_as_resolved": "0.95 eV"}}}, "warnings": ["Under this face, InGaP₂'s ordered cell has planes with unlike shares of In and Ga, where a random alloy's are alike. So its bare levels and the values belong to this ordering and ending, and needn't be the alloy's.", "InGaP₂ is a small ordered cell, which stands for a crystal whose mixed atoms are usually disordered. Its gap and band edges may differ from a random one's by a few tenths of an eV.", "Nothing tests how far the two crystals would react in time, or whether this interface could be grown. Other faces, endings or oxygen contents can give very different values."], "caution": "Some of these results are doubtful; see the notes after them.", "substrate": {"formula": "TiS3", "space_group": "P2_1/m", "lattice_lengths_A": [4.988, 3.403, 8.81], "face": "(001)", "cells_in_the_ending": 1, "outer_planes_before_relaxing": "S₂, Ti at 1.5 Å, S at 2.4 Å", "on_the_relaxed_bare_face": "each element's outermost atom lies at a depth of 0.0 Å for S and 1.5 Å for Ti", "hse06_gap_eV": 1.09, "r2scan_rvv10_gap_without_spin_orbit_coupling_eV": 0.49, "spin_orbit_coupling_included": false, "bare_ionisation_energy_eV": 5.85, "bare_electron_affinity_eV": 4.76}, "film": {"formula": "InGaP2", "space_group": "P-4m2", "lattice_lengths_A": [3.985, 3.985, 5.709], "face": "(100)", "cells_in_the_ending": 1, "outer_planes_before_relaxing": "InP, GaP at 2.0 Å", "on_the_relaxed_bare_face": "each element's outermost atom lies at a depth of 0.0 Å for P, 0.5 Å for In and 2.1 Å for Ga", "note": "The lattice lengths are the unstrained crystal's, and the bare levels the strained film's.", "hse06_gap_eV": 1.78, "r2scan_rvv10_gap_without_spin_orbit_coupling_eV": 1.39, "spin_orbit_coupling_included": true, "bare_ionisation_energy_eV": 5.4, "bare_electron_affinity_eV": 3.62}, "fit": "3 cells of InGaP₂(100) on 4 of TiS₃(001), with [011] along [010], in 67.9 Å² and 168 atoms; the film is strained by +1.9% and −2.3% in the plane and +0.5% along its normal", "values": {"valence_offset_eV": 0.58, "conduction_offset_eV": 1.27, "work_of_separation_J_per_m2": 0.29, "shortest_distance_across_A": 3.15, "interface_dipole_eV": 0.12, "alignment": "staggered (type II), with the lower conduction edge in TiS₃ and the higher valence edge in InGaP₂"}, "standard_errors": {"valence_offset_eV": 0.2, "conduction_offset_eV": 0.2, "interface_dipole_eV": 0.2}, "definitions": {"valence_offset_eV": "The film's valence edge less the substrate's.", "conduction_offset_eV": "The film's conduction edge less the substrate's.", "work_of_separation_J_per_m2": "The energy to part the interface into two relaxed slabs, with the film still strained.", "shortest_distance_across_A": "The shortest distance between an atom of the substrate and one of the film.", "interface_dipole_eV": "How far joining raises the film's levels against the substrate's, from where a common vacuum level puts them.", "standard_errors": "Rough allowances for tied endings, a field in a slab, charge in r²SCAN's bands or a semimetal's gap on the k-mesh. They aren't statistical, and leave out the method's own error."}, "search": ["the learned potential PET-MAD, with D3's dispersion, relaxed 32 placings of 2 pairs of endings, and has a work of separation of 0.31 J/m² for this one", "TiS₃ ends, before relaxing and in one cell of its face, in S₂, Ti at 1.5 Å, S at 2.4 Å", "InGaP₂ ends, before relaxing and in one cell of its face, in InP, GaP at 2.0 Å", "InGaP₂'s indices are on its ordered cell's axes, and its (100) is the (110) face of its parent zincblende"], "other_endings": ["in the same DFT with InGaP₂ ending in GaP, InP at 2.0 Å, which ranks 0.05 J/m² behind: valence offset +0.11 eV, conduction offset +0.80 eV, dipole +0.02 eV and work of separation 0.24 J/m², with a bare ionisation energy of 5.76 eV for InGaP₂ and P–S nearest across (its joined cell's furthest atom, of Ga, moved 0.56 Å)"], "bonding": "shortest distance across 3.15 Å (P–S, the film's atom first); contacts within 1.17 times their covalent radii and 0.7 Å of both atoms' shortest: none", "structure": {"cell_A": [[6.806, 0.0, 0.0], [0.0, 9.976, 0.0], [0.0, 0.0, 64.0]], "symbols": "S S Ti S S Ti S S S S Ti S S Ti S S S S Ti S S Ti S S S S Ti S S Ti S S S S Ti S S Ti S S S S Ti S S Ti S S S S Ti S S Ti S S S S Ti S S Ti S S S S Ti S S Ti S S S S Ti S S Ti S S S S Ti S S Ti S S S S Ti S S Ti S S Ga P In P Ga P In P Ga P In P Ga P In P Ga P In P Ga P In P Ga P In P Ga P In P Ga P In P Ga P In P Ga P In P Ga P In P Ga P In P Ga P In P Ga P In P Ga P In P Ga P In P Ga P In P", "substrate_atoms": 96, "positions_from_the_learned_potential_A": [[0.86, 4.88, 7.76], [0.84, 1.92, 7.76], [2.55, 0.9, 9.26], [2.55, 3.4, 10.16], [0.85, 0.9, 11.02], [0.85, 3.39, 11.92], [2.55, 2.37, 13.41], [2.55, 4.4, 13.43], [0.85, 1.03, 16.47], [0.85, 3.06, 16.5], [2.55, 2.03, 17.98], [2.55, 4.53, 18.88], [0.85, 2.03, 19.76], [0.85, 4.53, 20.66], [2.55, 3.51, 22.14], [2.55, 0.55, 22.17], [0.85, 2.17, 25.21], [0.85, 4.2, 25.23], [2.55, 3.17, 26.72], [2.55, 0.65, 27.61], [0.85, 3.16, 28.48], [0.85, 0.66, 29.38], [2.53, 4.72, 30.92], [2.59, 1.76, 30.73], [0.86, 9.86, 7.76], [0.84, 6.91, 7.76], [2.55, 5.89, 9.26], [2.55, 8.39, 10.16], [0.85, 5.89, 11.02], [0.85, 8.38, 11.92], [2.55, 7.36, 13.41], [2.55, 9.39, 13.43], [0.85, 6.02, 16.47], [0.85, 8.05, 16.5], [2.55, 7.02, 17.98], [2.55, 9.52, 18.88], [0.85, 7.02, 19.76], [0.85, 9.52, 20.66], [2.55, 8.49, 22.14], [2.55, 5.53, 22.17], [0.85, 7.16, 25.21], [0.85, 9.18, 25.23], [2.55, 8.16, 26.72], [2.56, 5.66, 27.61], [0.85, 8.16, 28.49], [0.86, 5.67, 29.38], [2.51, 9.74, 31.14], [2.55, 6.75, 30.8], [4.26, 4.88, 7.76], [4.25, 1.92, 7.76], [5.96, 0.9, 9.26], [5.96, 3.4, 10.16], [4.25, 0.9, 11.02], [4.25, 3.39, 11.92], [5.96, 2.37, 13.41], [5.96, 4.4, 13.43], [4.25, 1.03, 16.47], [4.25, 3.06, 16.5], [5.96, 2.03, 17.98], [5.96, 4.53, 18.88], [4.25, 2.03, 19.76], [4.25, 4.53, 20.66], [5.96, 3.51, 22.14], [5.96, 0.55, 22.17], [4.25, 2.17, 25.21], [4.25, 4.2, 25.23], [5.96, 3.17, 26.72], [5.96, 0.7, 27.6], [4.26, 3.17, 28.48], [4.27, 0.66, 29.36], [5.93, 4.58, 30.82], [5.97, 1.59, 30.98], [4.26, 9.86, 7.76], [4.25, 6.91, 7.76], [5.96, 5.89, 9.26], [5.96, 8.39, 10.16], [4.25, 5.89, 11.02], [4.25, 8.38, 11.92], [5.96, 7.36, 13.41], [5.96, 9.39, 13.43], [4.25, 6.02, 16.47], [4.25, 8.05, 16.5], [5.96, 7.02, 17.98], [5.96, 9.52, 18.88], [4.25, 7.02, 19.76], [4.25, 9.52, 20.66], [5.96, 8.49, 22.14], [5.96, 5.53, 22.17], [4.25, 7.16, 25.21], [4.25, 9.18, 25.23], [5.96, 8.16, 26.72], [5.95, 5.68, 27.62], [4.25, 8.15, 28.49], [4.25, 5.68, 29.39], [5.94, 9.55, 30.72], [6.01, 6.61, 31.0], [0.45, 3.5, 55.54], [5.27, 2.42, 56.24], [4.17, 3.29, 54.09], [1.79, 2.5, 53.91], [0.73, 3.29, 51.93], [5.34, 2.37, 52.0], [4.16, 3.3, 49.96], [1.78, 2.51, 49.96], [0.74, 3.27, 47.96], [5.37, 2.35, 47.96], [4.16, 3.3, 45.96], [1.78, 2.51, 45.96], [0.74, 3.27, 43.95], [5.37, 2.35, 43.96], [4.16, 3.3, 41.95], [1.78, 2.51, 41.95], [0.74, 3.27, 39.95], [5.37, 2.35, 39.95], [4.16, 3.3, 37.95], [1.77, 2.51, 37.96], [0.76, 3.24, 35.91], [5.37, 2.33, 35.93], [3.87, 3.49, 34.29], [1.61, 2.61, 33.81], [2.72, 6.82, 55.54], [0.74, 5.75, 56.24], [6.43, 6.61, 54.09], [4.05, 5.82, 53.91], [3.0, 6.62, 51.93], [0.81, 5.7, 52.0], [6.43, 6.62, 49.96], [4.04, 5.84, 49.96], [3.01, 6.6, 47.96], [0.83, 5.67, 47.96], [6.43, 6.62, 45.96], [4.04, 5.84, 45.96], [3.01, 6.6, 43.95], [0.83, 5.67, 43.96], [6.43, 6.62, 41.95], [4.04, 5.84, 41.95], [3.01, 6.6, 39.95], [0.83, 5.67, 39.95], [6.43, 6.61, 37.93], [4.03, 5.84, 37.96], [3.02, 6.59, 35.94], [0.83, 5.66, 35.91], [6.16, 6.82, 34.23], [3.89, 5.92, 33.87], [4.99, 0.17, 55.54], [3.01, 9.07, 56.24], [1.9, 9.94, 54.09], [6.32, 9.15, 53.91], [5.26, 9.94, 51.93], [3.08, 9.02, 52.0], [1.89, 9.95, 49.96], [6.31, 9.16, 49.96], [5.28, 9.92, 47.96], [3.1, 9.0, 47.96], [1.89, 9.95, 45.96], [6.31, 9.16, 45.96], [5.28, 9.92, 43.95], [3.1, 9.0, 43.96], [1.89, 9.95, 41.95], [6.31, 9.16, 41.95], [5.28, 9.92, 39.95], [3.1, 9.0, 39.95], [1.9, 9.95, 37.92], [6.32, 9.16, 37.98], [5.31, 9.9, 35.95], [3.1, 9.01, 35.88], [1.69, 0.13, 34.09], [6.17, 9.26, 33.87]], "relaxed_positions_A": [[0.86, 4.88, 7.76], [0.84, 1.92, 7.76], [2.55, 0.9, 9.26], [2.55, 3.4, 10.16], [0.85, 0.9, 11.02], [0.85, 3.39, 11.92], [2.55, 2.37, 13.41], [2.55, 4.4, 13.43], [0.85, 1.03, 16.47], [0.85, 3.06, 16.5], [2.55, 2.03, 17.98], [2.55, 4.53, 18.88], [0.85, 2.03, 19.76], [0.85, 4.53, 20.66], [2.55, 3.51, 22.14], [2.55, 0.55, 22.17], [0.85, 2.17, 25.21], [0.85, 4.2, 25.23], [2.55, 3.17, 26.72], [2.55, 0.65, 27.62], [0.85, 3.17, 28.49], [0.84, 0.68, 29.39], [2.54, 4.7, 30.93], [2.58, 1.76, 30.75], [0.86, 9.86, 7.76], [0.84, 6.91, 7.76], [2.55, 5.89, 9.26], [2.55, 8.39, 10.16], [0.85, 5.89, 11.02], [0.85, 8.38, 11.92], [2.55, 7.36, 13.41], [2.55, 9.39, 13.43], [0.85, 6.02, 16.47], [0.85, 8.05, 16.5], [2.55, 7.02, 17.98], [2.55, 9.52, 18.88], [0.85, 7.02, 19.76], [0.85, 9.52, 20.66], [2.55, 8.49, 22.14], [2.55, 5.53, 22.17], [0.85, 7.16, 25.21], [0.85, 9.18, 25.23], [2.55, 8.16, 26.72], [2.55, 5.66, 27.61], [0.85, 8.16, 28.49], [0.86, 5.66, 29.39], [2.52, 9.72, 31.08], [2.56, 6.74, 30.81], [4.26, 4.88, 7.76], [4.25, 1.92, 7.76], [5.96, 0.9, 9.26], [5.96, 3.4, 10.16], [4.25, 0.9, 11.02], [4.25, 3.39, 11.92], [5.96, 2.37, 13.41], [5.96, 4.4, 13.43], [4.25, 1.03, 16.47], [4.25, 3.06, 16.5], [5.96, 2.03, 17.98], [5.96, 4.53, 18.88], [4.25, 2.03, 19.76], [4.25, 4.53, 20.66], [5.96, 3.51, 22.14], [5.96, 0.55, 22.17], [4.25, 2.17, 25.21], [4.25, 4.2, 25.23], [5.96, 3.17, 26.72], [5.96, 0.7, 27.6], [4.26, 3.17, 28.49], [4.27, 0.67, 29.37], [5.93, 4.59, 30.84], [5.97, 1.6, 30.99], [4.26, 9.86, 7.76], [4.25, 6.91, 7.76], [5.96, 5.89, 9.26], [5.96, 8.39, 10.16], [4.25, 5.89, 11.02], [4.25, 8.38, 11.92], [5.96, 7.36, 13.41], [5.96, 9.39, 13.43], [4.25, 6.02, 16.47], [4.25, 8.05, 16.5], [5.96, 7.02, 17.98], [5.96, 9.52, 18.88], [4.25, 7.02, 19.76], [4.25, 9.52, 20.66], [5.96, 8.49, 22.14], [5.96, 5.53, 22.17], [4.25, 7.16, 25.21], [4.25, 9.18, 25.23], [5.96, 8.16, 26.72], [5.95, 5.68, 27.62], [4.25, 8.16, 28.49], [4.24, 5.67, 29.39], [5.94, 9.56, 30.74], [5.99, 6.63, 30.97], [0.45, 3.49, 55.57], [5.28, 2.42, 56.27], [4.17, 3.29, 54.12], [1.79, 2.5, 53.94], [0.73, 3.29, 51.96], [5.34, 2.37, 52.02], [4.16, 3.3, 49.99], [1.78, 2.51, 49.99], [0.74, 3.27, 47.99], [5.37, 2.35, 47.99], [4.16, 3.3, 45.99], [1.78, 2.51, 45.98], [0.74, 3.27, 43.98], [5.37, 2.35, 43.98], [4.16, 3.3, 41.98], [1.78, 2.51, 41.98], [0.74, 3.27, 39.97], [5.37, 2.35, 39.98], [4.16, 3.3, 37.98], [1.77, 2.51, 37.97], [0.76, 3.25, 35.93], [5.38, 2.33, 35.95], [3.88, 3.49, 34.32], [1.61, 2.62, 33.82], [2.72, 6.82, 55.57], [0.74, 5.74, 56.27], [6.43, 6.61, 54.12], [4.05, 5.82, 53.94], [3.0, 6.61, 51.96], [0.81, 5.69, 52.02], [6.43, 6.62, 49.99], [4.05, 5.83, 49.99], [3.01, 6.6, 47.99], [0.83, 5.67, 47.99], [6.43, 6.62, 45.99], [4.05, 5.83, 45.98], [3.01, 6.6, 43.98], [0.83, 5.67, 43.98], [6.43, 6.62, 41.98], [4.05, 5.83, 41.98], [3.01, 6.6, 39.97], [0.83, 5.67, 39.98], [6.43, 6.61, 37.97], [4.04, 5.84, 37.98], [3.03, 6.59, 35.96], [0.84, 5.66, 35.94], [6.16, 6.82, 34.29], [3.9, 5.93, 33.88], [4.99, 0.17, 55.57], [3.01, 9.07, 56.27], [1.9, 9.94, 54.12], [6.32, 9.15, 53.94], [5.27, 9.94, 51.96], [3.08, 9.02, 52.02], [1.89, 9.95, 49.99], [6.31, 9.16, 49.99], [5.28, 9.92, 47.99], [3.1, 9.0, 47.99], [1.89, 9.95, 45.99], [6.31, 9.16, 45.98], [5.28, 9.92, 43.98], [3.1, 9.0, 43.98], [1.89, 9.95, 41.98], [6.31, 9.16, 41.98], [5.28, 9.92, 39.97], [3.1, 9.0, 39.98], [1.9, 9.95, 37.96], [6.31, 9.15, 37.99], [5.3, 9.91, 35.97], [3.1, 9.0, 35.93], [1.66, 0.16, 34.22], [6.16, 9.26, 33.87]], "largest_force_eV_per_A": 0.028}, "notes_on_the_results": {"warnings": ["In r²SCAN's narrower gaps the two crystals' bands overlap, so charge that passes between them may make the offsets too small."]}, "run_times": ["structure search with the learned potential PET-MAD and D3 (168 atoms): 304 s on 16 vCPUs (AMD EPYC).", "r²SCAN+rVV10 potentials and edges of a bulk crystal in our DFT code, 2 runs (4 to 8 atoms): 4 to 5 s each on 16 vCPUs (AMD EPYC).", "HSE06 band edges of a bulk crystal in our DFT code, 2 runs (4 to 8 atoms): 6 to 8 s each on 16 vCPUs (AMD EPYC).", "r²SCAN+rVV10 relaxation of a slab in our DFT code, 5 runs (72 to 168 atoms): 52 to 384 s each on 16 vCPUs (AMD EPYC, Intel Xeon).", "r²SCAN+rVV10 single point of a slab in our DFT code, 5 runs (72 to 168 atoms): 32 to 229 s each on 16 vCPUs (AMD EPYC, Intel Xeon)."]}